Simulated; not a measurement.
{"series": "The size of Ta on a site of Ga in crystals with a gap, at the charge +1", "what_changes": "the host", "about": "These values are gathered from the members' own records, and the series may have further members that aren't given here. A pair of members is compared in the methods that have both. The methods disagree on it if two put it in opposite orders, each by more than any stated margin, and it's otherwise too close to tell if one is within that margin. Signs are counted likewise. A percentage is null where the mean size is within the margin. Agreement between methods doesn't show that they're right.", "quantities": [{"quantity": "the relaxation volume with the Fermi level tied to the conduction band's edge, in Å³", "methods_and_checks": ["Plane-wave PAW DFT, from supercells' stresses, with each method on its own lattice. Against measurements, and as a share of their mean size, HSE06 missed the volumes of 12 dopants in Si, Ge, GaAs and diamond by 20% on average, the pressure shifts of 16 levels in Si, Ge, GaAs and InP by 19%, and the traceless dipoles of 6 defects in Si and diamond by 26%, with every clear sign right. Most of those levels' shifts are largely the band's own. No other host was checked, and so no oxide or nitride."], "members": [{"member": "In0.5Ga0.5As ordered in (001) planes", "HSE06": 24.5, "DD-r²SCAN": 24.1, "r²SCAN": 23.6}, {"member": "wurtzite GaN", "HSE06": 12.2, "DD-r²SCAN": 12.1, "HSEsol": 11.7}, {"member": "zinc-blende GaAs", "HSE06": 27.7, "DD-r²SCAN": 27.4, "r²SCAN": 27.0}, {"member": "zinc-blende GaP", "HSE06": 5.1, "DD-r²SCAN": 5.7, "r²SCAN": 5.5}, {"member": "β-Ga2O3", "HSE06": 13.9, "DD-r²SCAN": 13.8, "r²SCAN": 13.9}], "agreement": {"margin": 0.7, "all methods": {"on_each_member's_sign": {"agree": 5, "disagree": 0}, "on_each_pair's_order": {"agree": 10, "disagree": 0}}, "DD-r²SCAN against HSE06": {"on_each_member's_sign": {"agree": 5, "disagree": 0}, "on_each_pair's_order": {"agree": 10, "disagree": 0}, "mean_difference": -0.06, "mean_absolute_difference_as_percent_of_the_mean_size": 1.8, "mean_absolute_difference_in_changes_between_members_as_percent_of_their_mean_size": 3.8}, "r²SCAN against HSE06": {"on_each_member's_sign": {"agree": 4, "disagree": 0}, "on_each_pair's_order": {"agree": 6, "disagree": 0}, "mean_difference": -0.3, "mean_absolute_difference_as_percent_of_the_mean_size": 2.8, "mean_absolute_difference_in_changes_between_members_as_percent_of_their_mean_size": 5.9}}}]}